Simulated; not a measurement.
{"material": "Cmcm AgCuS(010) on P4/nmm PrOBr(001)", "family": "junctions of semiconductors and insulators", "design": {"substrate": "PrOBr", "film": "AgCuS", "fit": 1}, "method": "One abrupt interface between two stoichiometric slabs in vacuum, at 0 K, with the film strained to the substrate. Indices are on the axes of each space group's standard setting. Each crystal was relaxed beforehand in r²SCAN+rVV10 in VASP. The learned potential PET-MAD ranked its faces and endings, and with D3 chose the arrangement, and but for magnetic metals and some other magnets set the film's thinning and inner displacements and each slab's far face, which DFT holds as they are. r²SCAN+rVV10 in our DFT code (PAW, 480 eV, dipole correction) relaxed up to 6 Å on each side of the interface, and the same atoms of each slab alone, for up to three pairs of endings. The values are those of the pair with the highest work of separation less the cost of its two cuts, which is the potential's less what the bare slabs gain in DFT. Band edges are those of the unstrained bulk crystals in HSE06, plus any spin–orbit shift from r²SCAN in VASP, lined up by the atoms' potentials in each slab's middle, and followed to the interface along any field there.", "check_against_measurements": {"summary": "The valence offsets were compared with published measurements on 103 pairs, whatever face was measured, and the conduction offsets on 40, many of them derived from measured gaps. They were 0.91 and 0.93 eV off (root mean square). Half of the valence offsets were within 0.38 eV, but 19 missed by over 1 eV, and the worst by 3.9 eV. Sorted afterwards, those with a face that is said to be made neutral by a partly filled plane, or with a warning of a field, did no better than predicting no change, and those with a gap of over 6 eV were about 1.2 eV off. The work and the dipole are unchecked. About a fifth of the library was added after this comparison: most of its magnets, ordered alloys and semimetals, every crystal of over 24 atoms, and those with Pr, Nd or a noble gas.", "properties": {"valence offset": {"bar": "missed, with a mean error in a change of 0.92 eV, against a bar of 0.35 and 1.76 for predicting no change", "least_change_taken_as_resolved": "0.95 eV"}, "conduction offset": {"bar": "missed, with a mean error in a change of 0.70 eV, against a bar of 0.35 and 1.42 for predicting no change", "least_change_taken_as_resolved": "0.95 eV"}}}, "warnings": ["The 4f electrons of Pr are held in the core, as for a trivalent atom, by pslibrary's PAW files with an added f projector that was set by agreement with VASP.", "In real PrOBr, 4f levels can lie inside this gap, which may then be narrower by over 1 eV, with a higher valence edge, and neither code has them.", "Nothing tests how far the two crystals would react in time, or whether this interface could be grown. Other faces, endings or oxygen contents can give very different values."], "substrate": {"formula": "PrOBr", "space_group": "P4/nmm", "lattice_lengths_A": [4.102, 4.102, 7.367], "face": "(001)", "cells_in_the_ending": 1, "outer_planes_before_relaxing": "Br, Pr at 1.5 Å, O₂ at 2.7 Å", "on_the_relaxed_bare_face": "each element's outermost atom lies at a depth of 0.0 Å for Br, 1.6 Å for Pr and 2.8 Å for O", "hse06_gap_eV": 5.38, "r2scan_rvv10_gap_without_spin_orbit_coupling_eV": 4.8, "spin_orbit_coupling_included": true, "bare_ionisation_energy_eV": 7.69, "bare_electron_affinity_eV": 2.32}, "film": {"formula": "AgCuS", "space_group": "Cmcm", "lattice_lengths_A": [3.934, 6.718, 8.112], "face": "(010)", "cells_in_the_ending": 1, "outer_planes_before_relaxing": "S, Ag₂Cu at 1.3 Å, Cu at 1.6 Å, S at 2.7 Å", "on_the_relaxed_bare_face": "each element's outermost atom lies at a depth of 0.0 Å for S, 0.9 Å for Cu and 1.4 Å for Ag", "note": "The lattice lengths are the unstrained crystal's, and the bare levels the strained film's.", "hse06_gap_eV": 1.13, "r2scan_rvv10_gap_without_spin_orbit_coupling_eV": 0.47, "spin_orbit_coupling_included": true, "bare_ionisation_energy_eV": 5.66, "bare_electron_affinity_eV": 4.53}, "fit": "1 cell of AgCuS(010) on 2 of PrOBr(001), with [100] along [100], in 33.7 Å² and 78 atoms; the film is strained by +4.3% and +1.1% in the plane and −3.0% along its normal", "values": {"valence_offset_eV": 1.68, "conduction_offset_eV": -2.57, "work_of_separation_J_per_m2": 0.44, "shortest_distance_across_A": 3.22, "interface_dipole_eV": -0.36, "alignment": "straddling (type I), with the lower conduction edge in AgCuS and the higher valence edge in AgCuS"}, "standard_errors": {}, "definitions": {"valence_offset_eV": "The film's valence edge less the substrate's.", "conduction_offset_eV": "The film's conduction edge less the substrate's.", "work_of_separation_J_per_m2": "The energy to part the interface into two relaxed slabs, with the film still strained.", "shortest_distance_across_A": "The shortest distance between an atom of the substrate and one of the film.", "interface_dipole_eV": "How far joining raises the film's levels against the substrate's, from where a common vacuum level puts them."}, "search": ["the learned potential PET-MAD, with D3's dispersion, relaxed 32 placings, and has a work of separation of 0.47 J/m² for this one", "PrOBr ends, before relaxing and in one cell of its face, in Br, Pr at 1.5 Å, O₂ at 2.7 Å", "AgCuS ends, before relaxing and in one cell of its face, in S, Ag₂Cu at 1.3 Å, Cu at 1.6 Å, S at 2.7 Å", "the potential has no spin, and was given La in place of Pr"], "other_endings": [], "bonding": "shortest distance across 3.22 Å (S–Pr, the film's atom first); contacts within 1.17 times their covalent radii and 0.7 Å of both atoms' shortest: S–Pr 3.0 per nm² at 3.22 Å", "structure": {"cell_A": [[4.102, 0.0, 0.0], [0.0, 8.205, 0.0], [0.0, 0.0, 57.6]], "symbols": "Br Pr O O Pr Br Br Pr O O Pr Br Br Pr O O Pr Br Br Pr O O Pr Br Br Pr O O Pr Br Br Pr O O Pr Br S Cu Ag Ag Cu S S Cu Ag Ag Cu S S Cu Ag Ag Cu S S Cu Ag Ag Cu S S Cu Ag Ag Cu S S Cu Ag Ag Cu S S Cu Ag Ag Cu S", "substrate_atoms": 36, "positions_from_the_learned_potential_A": [[2.05, 0.0, 6.63], [0.0, 2.05, 8.24], [0.01, 0.0, 9.45], [2.06, 2.05, 9.45], [2.05, 0.0, 10.67], [0.0, 2.05, 12.18], [2.05, 0.0, 14.19], [0.0, 2.05, 15.68], [0.0, 0.0, 16.87], [2.05, 2.05, 16.87], [2.05, 0.0, 18.05], [0.0, 2.05, 19.54], [2.05, 0.0, 21.56], [4.1, 2.03, 23.08], [0.0, 8.2, 24.36], [2.05, 2.03, 24.29], [2.05, 0.0, 25.57], [4.1, 2.25, 27.07], [2.05, 4.1, 6.63], [0.0, 6.15, 8.24], [0.01, 4.1, 9.45], [2.06, 6.15, 9.45], [2.05, 4.1, 10.67], [0.0, 6.15, 12.18], [2.05, 4.1, 14.19], [0.0, 6.15, 15.68], [0.0, 4.1, 16.87], [2.05, 6.15, 16.87], [2.05, 4.1, 18.05], [0.0, 6.15, 19.54], [2.05, 4.1, 21.56], [0.0, 6.17, 23.08], [0.0, 4.1, 24.23], [2.05, 6.18, 24.3], [2.05, 4.1, 25.45], [4.1, 5.94, 27.07], [2.0, 4.06, 50.97], [4.05, 4.05, 50.04], [2.0, 6.01, 49.53], [2.0, 2.1, 49.54], [4.05, 8.14, 48.95], [2.0, 8.17, 48.36], [4.05, 4.06, 47.66], [2.0, 4.05, 46.72], [4.05, 6.07, 46.3], [4.04, 2.04, 46.31], [1.99, 8.16, 46.0], [4.04, 8.16, 45.05], [1.99, 4.06, 44.4], [4.04, 4.06, 43.44], [1.99, 6.1, 43.08], [1.99, 2.01, 43.1], [4.04, 8.16, 42.75], [1.99, 8.16, 41.79], [4.04, 4.06, 41.14], [1.99, 4.06, 40.18], [4.04, 6.1, 39.83], [4.04, 2.01, 39.84], [1.99, 8.16, 39.49], [4.04, 8.16, 38.53], [1.99, 4.06, 37.89], [4.04, 4.06, 36.92], [1.99, 6.1, 36.57], [1.99, 2.01, 36.58], [4.04, 8.16, 36.24], [1.99, 8.16, 35.27], [4.04, 4.06, 34.63], [1.99, 4.08, 33.68], [4.05, 6.16, 33.42], [4.04, 2.01, 33.32], [2.0, 8.16, 32.97], [4.05, 8.16, 32.02], [2.01, 4.11, 31.32], [4.06, 3.88, 30.71], [2.03, 6.14, 30.04], [2.03, 2.02, 30.09], [0.0, 0.01, 29.73], [2.05, 8.2, 28.79]], "relaxed_positions_A": [[2.05, 0.0, 6.63], [0.0, 2.05, 8.24], [0.01, 0.0, 9.45], [2.06, 2.05, 9.45], [2.05, 0.0, 10.67], [0.0, 2.05, 12.18], [2.05, 0.0, 14.19], [0.0, 2.05, 15.68], [0.0, 0.0, 16.87], [2.05, 2.05, 16.87], [2.05, 0.0, 18.05], [0.0, 2.05, 19.54], [2.05, 0.0, 21.56], [4.1, 2.02, 23.07], [-0.0, 8.2, 24.34], [2.05, 2.02, 24.26], [2.05, -0.0, 25.52], [4.1, 2.27, 27.03], [2.05, 4.1, 6.63], [0.0, 6.15, 8.24], [0.01, 4.1, 9.45], [2.06, 6.15, 9.45], [2.05, 4.1, 10.67], [0.0, 6.15, 12.18], [2.05, 4.1, 14.19], [0.0, 6.15, 15.68], [0.0, 4.1, 16.87], [2.05, 6.15, 16.87], [2.05, 4.1, 18.05], [0.0, 6.15, 19.54], [2.05, 4.1, 21.56], [-0.0, 6.18, 23.07], [-0.0, 4.1, 24.18], [2.05, 6.18, 24.26], [2.05, 4.1, 25.38], [4.1, 5.93, 27.02], [2.03, 4.07, 50.92], [4.08, 4.06, 49.99], [2.03, 6.02, 49.49], [2.03, 2.11, 49.49], [4.07, 8.15, 48.9], [2.02, 8.17, 48.31], [4.07, 4.06, 47.62], [2.02, 4.06, 46.67], [4.07, 6.08, 46.25], [4.07, 2.05, 46.26], [2.01, 8.16, 45.95], [4.06, 8.17, 45.0], [2.01, 4.07, 44.35], [4.06, 4.06, 43.39], [2.01, 6.11, 43.04], [2.01, 2.01, 43.05], [4.06, 8.17, 42.7], [2.01, 8.17, 41.74], [4.06, 4.07, 41.1], [2.01, 4.06, 40.13], [4.06, 6.11, 39.78], [4.06, 2.01, 39.79], [2.01, 8.17, 39.45], [4.06, 8.17, 38.48], [2.01, 4.07, 37.84], [4.06, 4.06, 36.88], [2.01, 6.11, 36.52], [2.01, 2.01, 36.53], [4.06, 8.17, 36.19], [2.01, 8.17, 35.23], [4.06, 4.07, 34.58], [2.01, 4.08, 33.62], [4.06, 6.18, 33.38], [4.06, 2.01, 33.29], [2.02, 8.18, 32.92], [4.07, 8.16, 31.98], [2.01, 4.1, 31.27], [4.06, 3.94, 30.63], [2.03, 6.13, 29.98], [2.02, 2.03, 30.01], [-0.01, -0.02, 29.68], [2.04, 8.2, 28.74]], "largest_force_eV_per_A": 0.029}, "run_times": ["structure search with the learned potential PET-MAD and D3 (78 atoms): 176 s on 16 vCPUs (AMD EPYC).", "r²SCAN+rVV10 potentials and edges of a bulk crystal in our DFT code, 2 runs (6 atoms): 9 to 11 s each on 16 vCPUs (AMD EPYC).", "HSE06 band edges of a bulk crystal in our DFT code (6 atoms): 23 s on 16 vCPUs (AMD EPYC).", "HSE06 band edges of a bulk crystal in our DFT code (6 atoms): 13 s on 16 vCPUs (AMD EPYC).", "r²SCAN+rVV10 relaxation of a slab in our DFT code, 3 runs (36 to 78 atoms): 46 to 218 s each on 16 vCPUs (AMD EPYC, Intel Xeon).", "r²SCAN+rVV10 single point of a slab in our DFT code, 3 runs (36 to 78 atoms): 22 to 332 s each on 16 vCPUs (Intel Xeon)."]}